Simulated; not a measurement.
{"formula": "AgV2F12", "space_group": "P-1", "property": "Bader charges", "method": {"name": "r²SCAN+rVV10, with Bader's analysis of the density", "program": "our DFT code", "known_error": "In our tests on over 100 crystals, our DFT code's and VASP's mean charges of an element differed by 0.01 e in the median, and by about 0.3 e at most, in perchlorates, where our DFT code's match a calculation with all the electrons."}, "notes": ["Sites are numbered by element in the order of the structure's list, and are given only where an element's atoms differ by 0.05 e or more.", "A Bader charge is not an oxidation state: in a salt it's usually smaller, and in an alloy it also counts how the atoms share the space.", "Our own script averages the atoms' charges, and gives any maximum of the density on a bond between two like atoms of a non-metal or metalloid to those atoms.", "The remaining notes are on the crystal's structure and ground state.", "Without a U, the gap in r²SCAN+rVV10 of a compound with moments on an open d shell can be several times too narrow.", "r²SCAN+rVV10 can choose the wrong magnetic order, or give one to a crystal that really has none."], "caution": "The crystal's structure or ground state is in some doubt; see the notes after the results.", "structure": {"cell": {"a": 4.873, "b": 5.241, "c": 8.583, "alpha": 75.7, "beta": 87.54, "gamma": 64.85}, "sites": [["Ag", "1a", 0, 0, 0], ["V", "2i", 0.2379, 0.5244, 0.7252], ["F", "2i", 0.1464, 0.2603, 0.2699], ["F", "2i", 0.1914, 0.2914, 0.6307], ["F", "2i", 0.213, 0.2792, 0.9258], ["F", "2i", 0.2841, 0.7528, 0.5564], ["F", "2i", 0.2956, 0.7362, 0.8612], ["F", "2i", 0.3637, 0.6854, 0.2349]], "relaxed_in": "r²SCAN+rVV10", "starting_structure": "a guess, made by putting other elements into another crystal's structure, and relaxing or resizing it with learned potentials"}, "values": {"mean_charges_e": {"Ag": 1.37, "V": 2.62, "F": -0.55}, "charges_of_unlike_sites_e": {"F1": -0.51, "F2": -0.49, "F3": -0.63, "F4": -0.48, "F5": -0.61, "F6": -0.57}, "mean_basin_volumes_Å3": {"Ag": 14.8, "V": 5.8, "F": 13.8}}, "ground_state": {"method": "r²SCAN+rVV10", "program": "our DFT code", "energy_above_hull_meV_per_atom": 0, "magnetic_order": "ferromagnetic", "kind_of_order_is_decided_in_this_method": false}, "notes_on_the_results": {"notes": ["The remaining notes are on the crystal's structure and ground state.", "The magnetic order is undecided, since the lowest states are too close to rank with confidence."]}, "run_times": {"this_property": ["Our DFT code, r²SCAN+rVV10 single point with Bader charges (15 atoms, 216 k-points, spin-polarised): 45 s on 16 vCPUs (AMD EPYC)."]}}